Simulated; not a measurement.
{"property": "local vibrational modes of a defect", "host": "wurtzite AlN", "formula": "AlN", "defect": "Sc on a site of Al paired with an interstitial H", "symbol": "Sc_Al–H_i", "charge": "-1", "space_group_of_the_host": "P6_3mc", "series": ["Local modes of an interstitial H paired with another defect, in wurtzite AlN", "Local modes of Sc_Al–H_i in wurtzite AlN, by charge", "Local modes of Sc_Al–H_i(-1) across hosts"], "method": "Every value is calculated by DFT, and not measured, in the plane-wave PAW program VASP 6.6.1, and is in the meta-GGA r²SCAN unless it's under another method's name. The cell has 72 sites, on the lattice of r²SCAN in our DFT code, with one mean-value k-point, a cutoff of 500 eV and the PAW files Al, H_GW, N_GW_new and Sc_sv_GW. Its charge has a uniform background, and its forces no correction for that. Each run began with a rough one in PBEsol, from neutral atoms, whose mismatch in charge can set off a BRMIX warning there. The form and spin that it starts from were the lowest at this charge in HSE06, in a search of many sites, shapes and spins in our DFT code, on an earlier build, in which this charge is stable for some Fermi levels. That leaves out states whose carrier spreads into the host's bands. Such a search misses a lower form in about 4% of cases. r²SCAN relaxed that start, and moved the light atom (H#1) by ±0.02 Å along three axes. The other force constants began as the perfect supercell's in r²SCAN, with guessed springs for new bonds. Those that a local mode needs were then calculated, by further moves along it, until at least 95% of it lay along calculated moves. That analysis is by our own code. To compare methods, the screened hybrid HSE06 and the GGAs PBEsol and RPBE were each set to relax the defect in that cell, and to move it there along the highest of those modes, up to three (only the highest of a degenerate set), allowing for a small change in their shape. All keep that one lattice. Each method's own would change its values. There is no dispersion term, spin–orbit coupling, temperature or zero-point expansion of the lattice.", "lab_check": "For modes of H, r²SCAN passed a check against 43 measured lines, mostly stretches, in Si, Ge, III–V and II–VI compounds and oxides. Taking the anharmonic fundamental where one is given, it was 3.3% off on average and 12% at worst, and its changes between defects in one host were 15% off, with the right sign in all 61 that were over 3%. Ten of those stretches have only a harmonic value, which was 5% too high on average. With the same anharmonic shifts, HSE06 was about 4% off (mostly too high), PBEsol 6% (mostly too low) and RPBE 3%. Over both H and heavier atoms, 45 isotope shifts were 4.6% off. Most of the measured lines were read in abstracts, reviews and tables, and no mode in a gap of the host's bands was among them.", "known_error": "In 95 defects in oxides, nitrides and other crystals with wide gaps, a cell of about twice this size changed local modes by 0.5% on average and 2.6% at most, but for one that relaxed otherwise. A 2×2×2 k-mesh changed those of about 120 defects by 0.2% on average and 3% at most. Harder PAW files at 950 eV changed 115 defects' modes by 0.5% on average and 7% at most. Moving every atom changed three defects' by at most 0.2%. A mode near a band's edge can count as local in one cell and not in another, and one can be missed if it's weakly localised, above all in a gap, or if it lies mostly on a displaced neighbour. Under 1,000 cm⁻¹ HSE06's values, which come from its forces, are now and then rough. ", "definitions": "A local mode here lies outside the perfect crystal's phonon bands (over 1% above their top, or in a gap and 2.5% clear of them), and has at least 30% of its kinetic energy on the light atoms and their neighbours. The defect's other atoms may have modes of their own, which are given apart, and only where they were calculated and lie over 2% above the bands. The point group is that of the atoms within about 3 Å of the defect, to 0.05 Å. Modes that it makes degenerate are given as one, at their mean, since the cell's shape and its k-points can split them, and can lower the point group too. Wavenumbers are harmonic unless they're called anharmonic, and are for each element's commonest isotope. Whether a mode shows in infrared absorption or Raman scattering isn't calculated. A light atom's force constants and own wavenumbers are with every other atom held, along its three principal axes, and aren't lines of a spectrum. Its quartiles are those of the wavenumbers among which its kinetic energy along that axis is shared once all atoms move. Inside the host's bands these are rough, since they rest mostly on the perfect crystal's force constants, and are no sharp lines. A small v is a vacancy.", "structure_in_r²SCAN": {"shape": "One H lies between the sites, with 2 Al at 1.77 to 1.78 Å and 1 Sc at 1.83 Å. One Sc lies on a 4-fold site of Al, with 1 H at 1.83 Å and 4 N at 2.06 to 2.12 Å. Those two atoms are 1.83 Å apart.", "point_group": "Cs", "atoms_Å": {"H#1": "0.000 0.000 0.000", "Al#2": "0.003 1.686 -0.555", "Al#3": "1.464 -0.836 -0.554", "Sc#4": "-1.486 -0.859 -0.640"}, "largest_force_left_eV/Å": 0.004}, "electrons_in_r²SCAN": {"net_spin_μB": 0, "least_gap_within_one_spin_at_the_k_point_eV": 4.38, "energies_of_other_net_spins_above_it_unrelaxed_eV": {"2 μB": 4.46}}, "top_of_the_host's_phonon_bands_in_r²SCAN": "898 cm⁻¹, from the force constants of a perfect cell of 160 sites. Those lack the long-range field of the longest longitudinal optical waves, which may lie higher, or in a gap. Without that field a gap among the optical bands can also close, and a mode in it then isn't listed.", "local_modes": [{"r²SCAN_wavenumber_cm⁻¹": 1768, "degeneracy": 1, "lies": "97% above the host's phonon bands", "motion": "It mainly stretches Sc#4–H#1.", "shares_of_its_kinetic_energy": {"H#1": 0.98}, "moves_for_a_longest_of_1": {"H#1": "0.86 0.50 0.15"}, "changes_of_bonds_with_those_moves": {"H#1–Al#2": -0.43, "H#1–Al#3": -0.43, "H#1–Sc#4": 0.99}, "direction_of_H#1's_move": "82° from the c axis", "isotopes_in_r²SCAN": [{"change": "D in place of H at H#1", "wavenumber_cm⁻¹": 1265, "shift_cm⁻¹": -503.2, "ratio_of_H's_to_D's": 1.398}], "by_method_cm⁻¹": {"r²SCAN": 1768, "HSE06": 1769, "PBEsol": 1704, "RPBE": 1715}, "methods'_range_as_%_of_their_mean": 3.8}, {"r²SCAN_wavenumber_cm⁻¹": 1548, "degeneracy": 1, "lies": "72% above the host's phonon bands", "shares_of_its_kinetic_energy": {"H#1": 0.97}, "moves_for_a_longest_of_1": {"H#1": "-0.50 0.86 0.01"}, "changes_of_bonds_with_those_moves": {"H#1–Al#2": -0.82, "H#1–Al#3": 0.83}, "direction_of_H#1's_move": "90° from the c axis", "isotopes_in_r²SCAN": [{"change": "D in place of H at H#1", "wavenumber_cm⁻¹": 1116, "shift_cm⁻¹": -432.0, "ratio_of_H's_to_D's": 1.387}], "by_method_cm⁻¹": {"r²SCAN": 1548, "HSE06": 1532, "PBEsol": 1491, "RPBE": 1509}, "methods'_range_as_%_of_their_mean": 3.7}, {"r²SCAN_wavenumber_cm⁻¹": 1298, "degeneracy": 1, "lies": "44% above the host's phonon bands", "shares_of_its_kinetic_energy": {"H#1": 0.94}, "moves_for_a_longest_of_1": {"H#1": "-0.12 -0.08 0.99"}, "changes_of_bonds_with_those_moves": {"H#1–Al#2": 0.39, "H#1–Al#3": 0.38, "H#1–Sc#4": 0.22}, "direction_of_H#1's_move": "8° from the c axis", "isotopes_in_r²SCAN": [{"change": "D in place of H at H#1", "wavenumber_cm⁻¹": 956, "shift_cm⁻¹": -341.7, "ratio_of_H's_to_D's": 1.357}], "by_method_cm⁻¹": {"r²SCAN": 1298, "HSE06": 1291, "PBEsol": 1253, "RPBE": 1268}, "methods'_range_as_%_of_their_mean": 3.5}], "light_atoms_in_r²SCAN": [{"atom": "H#1", "neighbours_Å": {"Al#2": 1.775, "Al#3": 1.775, "Sc#4": 1.831}, "principal_axes": [{"axis": "-0.86 -0.50 -0.15", "force_constant_eV/Å²": 11.4, "own_wavenumber_cm⁻¹": 1753, "quartiles_cm⁻¹": [1770, 1770, 1770]}, {"axis": "-0.50 0.86 0.01", "force_constant_eV/Å²": 8.65, "own_wavenumber_cm⁻¹": 1528, "quartiles_cm⁻¹": [1550, 1550, 1550]}, {"axis": "-0.13 -0.08 0.99", "force_constant_eV/Å²": 5.99, "own_wavenumber_cm⁻¹": 1271, "quartiles_cm⁻¹": [1300, 1300, 1300]}], "harmonic_zero_point_energy_saved_by_D_meV": 82}], "bonds_by_method_Å": {"mean from H#1 to Al#2 and Al#3": {"r²SCAN": 1.775, "HSE06": 1.786, "PBEsol": 1.793, "RPBE": 1.786}}, "host_crystal": {"primitive_cell_Å": ["3.1071 0.0000 0.0000", "-1.5536 2.6908 0.0000", "0.0000 0.0000 4.9789"], "supercell_matrices": {"72 sites": [[-3, -1, -1], [3, 1, -1], [0, -3, 1]]}}, "run_times": ["r²SCAN relaxation, force constants and local modes, in VASP, in the small cell (73 atoms): 576 s on 16 vCPUs (AMD EPYC).", "HSE06 relaxation and displacements, in VASP, in the small cell (73 atoms): 1,033 s on 16 vCPUs (AMD EPYC).", "PBEsol relaxation and displacements, in VASP, in the small cell (73 atoms): 258 s on 16 vCPUs (AMD EPYC).", "RPBE relaxation and displacements, in VASP, in the small cell (73 atoms): 160 s on 16 vCPUs (AMD EPYC).", "r²SCAN single point at another spin, in VASP, in the small cell (73 atoms): 145 s on 16 vCPUs (AMD EPYC)."]}